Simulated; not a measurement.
{"material": "Pnma ZrGe(110) on P-4m2 InGaSb₂(100) [zincblende (110)]", "family": "metals on semiconductors and insulators", "design": {"substrate": "InGaSb2", "film": "ZrGe", "fit": 1}, "method": "One abrupt interface between two stoichiometric slabs in vacuum, at 0 K, with the film strained to the substrate. Indices are on the axes of each space group's standard setting. Each crystal was relaxed beforehand in r²SCAN+rVV10 in VASP. The learned potential PET-MAD ranked its faces and endings, and with D3 chose the arrangement, and but for magnetic metals and some other magnets set the film's thinning and inner displacements and each slab's far face, which DFT holds as they are. r²SCAN+rVV10 in our DFT code (PAW, 480 eV, dipole correction) relaxed up to 6 Å on each side of the interface, and the same atoms of each slab alone, for up to three pairs of endings. The values are those of the pair with the highest work of separation less the cost of its two cuts, which is the potential's less what the bare slabs gain in DFT. Band edges are those of the unstrained bulk crystals in HSE06, plus any spin–orbit shift from r²SCAN in VASP, lined up by the atoms' potentials in each slab's middle, and followed to the interface along any field there.", "check_against_measurements": {"summary": "The barriers were compared with published measurements on 249 pairs, whatever face was measured and with a pair's two barriers related by its measured gap, and were 0.45 eV off for electrons and 0.53 for holes (root mean square), with the largest misses on wide gaps. Their differences between two substrates under one metal beat predicting none, though for electrons only narrowly without the gaps of over 5 eV, but those between two metals on one substrate didn't: they were 0.44 eV off against 0.38, though 70% of those measured at 0.2 eV or more had the right sign. The works were compared with those of 62 pairs, mostly from liquid drops on ceramics or glass and then raised by 28% (the median by which the solid metals' calculated surface energies exceed their liquids' measured surface tensions), and were 0.76 J/m² too high on average, most of all on nitrides, SiC and diamond, and their differences were worse than predicting none (1.04 against 0.54 J/m²). The dipole is unchecked. Where two metals' barriers were calculated to differ by 0.65 eV or more, the measured difference was typically a third of that, so a ranking of metals is the calculation's, and may not hold in real contacts. The 25 electron barriers that were calculated at 0.6 eV or less, with 1.5 eV or more for holes, were 0.5 eV too low on average. About a fifth of the library was added after this comparison: most of its magnets, ordered alloys and semimetals, every crystal of over 24 atoms, and those with Pr, Nd or a noble gas. Eleven electron barriers with those metals, seven of them Cr's, were then 0.77 eV off, or 0.43 without Cr on BN, which was 2.2 eV too low. Three more were stopped unfinished.", "properties": {"electron barrier": {"bar": "missed, with an error in a change of substrate of 0.63 eV, against a bar of 0.40 and 1.31 for predicting no change", "least_change_taken_as_resolved": "0.65 eV"}, "hole barrier": {"bar": "missed, with an error in a change of substrate of 0.80 eV, against a bar of 0.40 and 1.71 for predicting no change", "least_change_taken_as_resolved": "0.8 eV"}}, "failed": {"a barrier's change between two metals on one substrate": "an error of 0.44 eV, against a bar of 0.40 and 0.38 for predicting no change", "work of separation": "an error in a change of 1.04 J/m², against a bar of 0.45 and 0.54 for predicting no change"}}, "known_limit": "Against measurements of liquid metals on crystals with a gap, this method's works of separation did worse than predicting no change. They are those of ideal, clean faces, and can be many times the measured ones, above all on diamond, SiC and nitrides.", "warnings": ["Under this face, InGaSb₂'s ordered cell has planes with unlike shares of In and Ga, where a random alloy's are alike. So its bare levels and the values belong to this ordering and ending, and needn't be the alloy's.", "InGaSb₂ is a small ordered cell, which stands for a crystal whose mixed atoms are usually disordered. Its gap and band edges may differ from a random one's by a few tenths of an eV.", "Nothing tests how far the two crystals would react in time, or whether this interface could be grown. Other faces, endings or oxygen contents can give very different values."], "caution": "Some of these results are doubtful; see the notes after them.", "substrate": {"formula": "InGaSb2", "space_group": "P-4m2", "lattice_lengths_A": [4.445, 4.445, 6.388], "face": "(100)", "cells_in_the_ending": 1, "outer_planes_before_relaxing": "InSb, GaSb at 2.2 Å", "on_the_relaxed_bare_face": "each element's outermost atom lies at a depth of 0.0 Å for Sb, 0.7 Å for In and 2.4 Å for Ga", "hse06_gap_eV": 0.11, "r2scan_rvv10_gap_without_spin_orbit_coupling_eV": 0.06, "spin_orbit_coupling_included": true, "bare_ionisation_energy_eV": 4.44, "bare_electron_affinity_eV": 4.33}, "film": {"formula": "ZrGe", "space_group": "Pnma", "lattice_lengths_A": [7.081, 3.903, 5.399], "face": "(110)", "cells_in_the_ending": 1, "outer_planes_before_relaxing": "Ge, Zr at 0.4 Å, Zr at 0.9 Å, Ge at 1.4 Å", "on_the_relaxed_bare_face": "each element's outermost atom lies at a depth of 0.0 Å for Ge and 0.6 Å for Zr", "note": "The lattice lengths are the unstrained crystal's, and the bare levels the strained film's.", "bare_work_function_eV": 3.99}, "fit": "2 cells of ZrGe(110) on 3 of InGaSb₂(100), with [1-10] along [011], in 85.2 Å² and 116 atoms; the film is strained by +1.5% and −3.9% in the plane and +0.8% along its normal", "values": {"electron_barrier_eV": 0.03, "hole_barrier_eV": 0.08, "work_of_separation_J_per_m2": 1.22, "shortest_distance_across_A": 2.66, "interface_dipole_eV": -0.37}, "standard_errors": {"work_of_separation_J_per_m2": 0.01, "electron_barrier_eV": 0.2, "hole_barrier_eV": 0.2, "interface_dipole_eV": 0.2, "shortest_distance_across_A": 0.05}, "definitions": {"electron_barrier_eV": "The substrate's conduction edge less the Fermi level.", "hole_barrier_eV": "The Fermi level less the substrate's valence edge.", "work_of_separation_J_per_m2": "The energy to part the interface into two relaxed slabs, with the film still strained.", "shortest_distance_across_A": "The shortest distance between an atom of the substrate and one of the film.", "interface_dipole_eV": "How far joining raises the film's levels against the substrate's, from where a common vacuum level puts them.", "standard_errors": "Rough allowances for tied endings, a field in a slab, charge in r²SCAN's bands or a semimetal's gap on the k-mesh. They aren't statistical, and leave out the method's own error."}, "search": ["the learned potential PET-MAD, with D3's dispersion, relaxed 64 placings of 4 pairs of endings, and has a work of separation of 1.35 J/m² for this one", "InGaSb₂ ends, before relaxing and in one cell of its face, in InSb, GaSb at 2.2 Å", "ZrGe ends, before relaxing and in one cell of its face, in Ge, Zr at 0.4 Å, Zr at 0.9 Å, Ge at 1.4 Å", "InGaSb₂'s indices are on its ordered cell's axes, and its (100) is the (110) face of its parent zincblende"], "other_endings": ["in the same DFT with InGaSb₂ ending in GaSb, InSb at 2.2 Å, which ranks 0.01 J/m² behind: electron barrier −0.06 eV, hole barrier 0.17 eV, dipole −0.42 eV and work of separation 1.20 J/m², with a bare ionisation energy of 4.59 eV for InGaSb₂ and Ge–Ga nearest across (its joined cell's furthest atom, of Ge, moved 1.54 Å; less sure, for charge in r²SCAN's own bands, a negative barrier and a rearranged joined cell)", "in the same DFT with InGaSb₂ ending in GaSb, InSb at 2.2 Å and ZrGe ending in Zr, Ge at 0.4 Å, Ge at 0.8 Å, Zr at 1.2 Å, which ranks 0.15 J/m² behind: electron barrier −0.11 eV, hole barrier 0.22 eV, dipole −0.62 eV and work of separation 1.03 J/m², with a bare ionisation energy of 4.59 eV for InGaSb₂, a bare work function of 3.75 eV for ZrGe and Ge–Ga nearest across (its joined cell's furthest atom, of Sb, moved 0.83 Å; less sure, for charge in r²SCAN's own bands and a negative barrier)", "another pair of endings ties with the first, in this ranking or in the potential's alone, so its values could have come first"], "bonding": "shortest distance across 2.66 Å (Ge–In, the film's atom first); contacts within 1.17 times their covalent radii and 0.7 Å of both atoms' shortest: Ge–In 2.3 per nm² at 2.66–2.96 Å, Ge–Sb 1.2 per nm² at 2.69 Å, Zr–Sb 4.7 per nm² at 2.93–3.56 Å, Zr–In 7.0 per nm² at 3.12–3.50 Å", "structure": {"cell_A": [[4.445, 6.388, 0.0], [-8.889, 6.388, 0.0], [0.0, 0.0, 48.0]], "symbols": "Ga Sb In Sb Ga Sb In Sb Ga Sb In Sb Ga Sb In Sb Ga Sb In Sb Ga Sb In Sb Ga Sb In Sb Ga Sb In Sb Ga Sb In Sb Ga Sb In Sb Ga Sb In Sb Ga Sb In Sb Ga Sb In Sb Ga Sb In Sb Ga Sb In Sb Ge Zr Zr Ge Ge Zr Zr Ge Ge Zr Zr Ge Ge Zr Zr Ge Ge Zr Zr Ge Ge Zr Zr Ge Ge Zr Zr Ge Ge Zr Zr Ge Ge Zr Zr Ge Ge Zr Zr Ge Ge Zr Zr Ge Ge Zr Zr Ge Ge Zr Zr Ge Ge Zr Zr Ge", "substrate_atoms": 60, "positions_from_the_learned_potential_A": [[-2.23, 9.15, 8.01], [-4.45, 7.95, 7.15], [-4.44, 6.47, 9.58], [-2.22, 11.12, 9.74], [-2.22, 9.58, 11.91], [-4.44, 8.1, 11.91], [-4.44, 6.39, 14.13], [-2.22, 11.07, 14.13], [-2.22, 9.58, 16.35], [-4.44, 8.1, 16.35], [-4.44, 6.39, 18.58], [-2.22, 11.07, 18.58], [-2.22, 9.58, 20.8], [-4.44, 8.1, 20.8], [-4.43, 6.47, 23.13], [-2.21, 11.11, 22.96], [-2.24, 9.52, 25.07], [-4.42, 8.05, 25.51], [-4.43, 6.82, 28.22], [-6.43, 4.96, 27.02], [-6.67, 9.15, 8.01], [-0.0, 1.56, 7.15], [0.0, 0.08, 9.58], [2.22, 4.74, 9.74], [2.22, 3.19, 11.91], [0.0, 1.71, 11.91], [0.0, 0.0, 14.13], [2.22, 4.68, 14.13], [2.22, 3.19, 16.35], [0.0, 1.71, 16.35], [0.0, 0.0, 18.58], [2.22, 4.68, 18.58], [2.22, 3.19, 20.8], [0.0, 1.71, 20.8], [4.4, 6.35, 22.97], [2.19, 4.65, 23.0], [-6.66, 9.44, 25.12], [-0.09, 1.74, 25.13], [4.2, 6.09, 27.04], [1.97, 4.42, 27.34], [-2.23, 2.76, 8.01], [-0.0, 7.95, 7.15], [0.0, 6.47, 9.58], [-2.22, 4.74, 9.74], [-2.22, 3.19, 11.91], [-0.0, 8.1, 11.91], [-0.0, 6.39, 14.13], [-2.22, 4.68, 14.13], [-2.22, 3.19, 16.35], [-0.0, 8.1, 16.35], [-0.0, 6.39, 18.58], [-2.22, 4.68, 18.58], [-2.22, 3.19, 20.8], [-0.0, 8.1, 20.8], [0.01, 6.43, 23.07], [-2.23, 4.73, 23.0], [-2.23, 3.38, 25.28], [0.04, 8.16, 25.3], [0.02, 6.44, 27.56], [-2.38, 4.69, 27.66], [-2.14, 1.64, 40.85], [-0.25, 9.18, 40.21], [-1.93, 4.32, 39.67], [-4.41, 5.46, 39.81], [-0.4, 6.49, 39.26], [-3.12, 7.5, 38.57], [1.94, 7.52, 38.1], [-0.83, 8.57, 37.66], [-1.11, 3.29, 37.33], [-3.71, 4.25, 36.94], [-0.86, 5.88, 36.43], [-3.41, 6.78, 35.95], [0.7, 7.94, 35.64], [-2.06, 8.99, 35.21], [-1.49, 2.68, 34.68], [-4.25, 3.73, 34.27], [-0.15, 4.89, 33.93], [-2.7, 5.78, 33.49], [0.15, 7.42, 32.95], [-2.44, 8.33, 32.51], [-2.72, 3.08, 32.25], [-5.49, 4.13, 31.78], [-0.45, 4.17, 31.28], [-3.19, 5.15, 30.79], [0.94, 6.33, 30.35], [-1.68, 7.22, 30.11], [-3.2, 2.56, 29.63], [-1.35, 9.78, 29.08], [-6.59, 4.83, 40.85], [-4.7, 12.37, 40.21], [-6.38, 7.52, 39.67], [0.04, 2.27, 39.81], [-4.85, 9.69, 39.26], [1.32, 4.31, 38.57], [-2.5, 10.71, 38.1], [3.62, 5.38, 37.66], [-5.55, 6.49, 37.33], [0.73, 1.06, 36.94], [-5.3, 9.07, 36.43], [1.03, 3.58, 35.95], [-3.75, 11.13, 35.64], [2.38, 5.79, 35.21], [-5.94, 5.87, 34.68], [0.21, 0.53, 34.3], [-4.58, 8.08, 33.91], [1.73, 2.59, 33.46], [-4.27, 10.62, 32.95], [2.01, 5.14, 32.56], [-7.16, 6.32, 32.27], [-1.04, 0.92, 31.88], [-4.91, 7.39, 31.23], [1.33, 2.08, 30.61], [-3.56, 9.52, 30.24], [2.86, 4.27, 30.12], [-7.5, 5.76, 29.67], [-0.8, 1.12, 29.22]], "relaxed_positions_A": [[-2.23, 9.15, 8.01], [-4.45, 7.95, 7.15], [-4.44, 6.47, 9.58], [-2.22, 11.12, 9.74], [-2.22, 9.58, 11.91], [-4.44, 8.1, 11.91], [-4.44, 6.39, 14.13], [-2.22, 11.07, 14.13], [-2.22, 9.58, 16.35], [-4.44, 8.1, 16.35], [-4.44, 6.39, 18.58], [-2.22, 11.07, 18.58], [-2.22, 9.58, 20.8], [-4.44, 8.1, 20.8], [-4.43, 6.47, 23.13], [-2.21, 11.12, 22.96], [-2.25, 9.52, 25.06], [-4.41, 8.03, 25.51], [-4.47, 6.79, 28.22], [-6.49, 4.94, 27.05], [-6.67, 9.15, 8.01], [-0.0, 1.56, 7.15], [0.0, 0.08, 9.58], [2.22, 4.74, 9.74], [2.22, 3.19, 11.91], [0.0, 1.71, 11.91], [0.0, 0.0, 14.13], [2.22, 4.68, 14.13], [2.22, 3.19, 16.35], [0.0, 1.71, 16.35], [0.0, 0.0, 18.58], [2.22, 4.68, 18.58], [2.22, 3.19, 20.8], [0.0, 1.71, 20.8], [4.4, 6.36, 22.97], [2.2, 4.65, 23.0], [-6.63, 9.46, 25.13], [-0.08, 1.79, 25.09], [4.2, 6.22, 27.05], [2.03, 4.46, 27.33], [-2.23, 2.76, 8.01], [-0.0, 7.95, 7.15], [0.0, 6.47, 9.58], [-2.22, 4.74, 9.74], [-2.22, 3.19, 11.91], [0.0, 8.1, 11.91], [0.0, 6.39, 14.13], [-2.22, 4.68, 14.13], [-2.22, 3.19, 16.35], [0.0, 8.1, 16.35], [0.0, 6.39, 18.58], [-2.22, 4.68, 18.58], [-2.22, 3.19, 20.8], [0.0, 8.1, 20.8], [0.02, 6.43, 23.07], [-2.23, 4.75, 22.98], [-2.24, 3.42, 25.27], [0.04, 8.18, 25.29], [0.04, 6.46, 27.57], [-2.34, 4.66, 27.7], [-2.16, 1.58, 40.9], [-0.27, 9.13, 40.26], [-1.95, 4.27, 39.72], [-4.43, 5.41, 39.86], [-0.42, 6.44, 39.31], [-3.14, 7.45, 38.62], [1.93, 7.47, 38.15], [-0.84, 8.52, 37.71], [-1.12, 3.24, 37.38], [-3.73, 4.2, 36.99], [-0.87, 5.83, 36.48], [-3.43, 6.73, 36.0], [0.68, 7.89, 35.7], [-2.08, 8.93, 35.26], [-1.51, 2.63, 34.74], [-4.25, 3.68, 34.32], [-0.15, 4.84, 34.0], [-2.7, 5.74, 33.53], [0.14, 7.37, 33.0], [-2.44, 8.3, 32.55], [-2.74, 3.06, 32.29], [-5.48, 4.1, 31.82], [-0.45, 4.17, 31.37], [-3.17, 5.15, 30.84], [0.94, 6.31, 30.4], [-1.68, 7.2, 30.11], [-3.18, 2.56, 29.66], [-1.35, 9.77, 29.12], [-6.61, 4.78, 40.9], [-4.71, 12.32, 40.26], [-6.39, 7.46, 39.72], [0.02, 2.22, 39.86], [-4.87, 9.63, 39.31], [1.31, 4.25, 38.62], [-2.52, 10.66, 38.15], [3.6, 5.32, 37.71], [-5.57, 6.43, 37.38], [0.71, 1.0, 36.99], [-5.32, 9.02, 36.48], [1.01, 3.53, 36.0], [-3.77, 11.08, 35.7], [2.36, 5.74, 35.26], [-5.95, 5.82, 34.74], [0.22, 0.49, 34.35], [-4.59, 8.03, 33.95], [1.71, 2.57, 33.47], [-4.28, 10.58, 33.01], [2.01, 5.14, 32.6], [-7.16, 6.28, 32.29], [-1.02, 0.91, 31.92], [-4.91, 7.36, 31.25], [1.35, 2.07, 30.64], [-3.57, 9.51, 30.29], [2.84, 4.27, 30.15], [-7.48, 5.76, 29.67], [-0.74, 1.18, 29.29]], "largest_force_eV_per_A": 0.031}, "notes_on_the_results": {"warnings": ["r²SCAN inverts InGaSb₂'s bands, at least with spin–orbit coupling, so its shifts are those of its p and s levels at Γ, which were told apart once beforehand. Its edges are less sure for that.", "The Fermi level has reached r²SCAN's own conduction band, whose carriers hold it back, so the barriers are less sure. The edges are read just behind the relaxed atoms.", "The joined cell has rearranged, moving an atom of Ge in ZrGe by 1.2 Å, and another search could end elsewhere."]}, "run_times": ["structure search with the learned potential PET-MAD and D3 (116 atoms): 402 s on 16 vCPUs (AMD EPYC).", "r²SCAN+rVV10 potentials and edges of a bulk crystal in our DFT code (4 atoms): 4 s on 16 vCPUs (AMD EPYC).", "HSE06 band edges of a bulk crystal in our DFT code (4 atoms): 6 s on 16 vCPUs (AMD EPYC).", "r²SCAN+rVV10 relaxation of a slab in our DFT code, 7 runs (56 to 116 atoms): 39 to 301 s each on 16 vCPUs (AMD EPYC, Intel Xeon).", "r²SCAN+rVV10 single point of a slab in our DFT code, 7 runs (56 to 116 atoms): 43 to 396 s each on 16 vCPUs (AMD EPYC, Intel Xeon)."]}